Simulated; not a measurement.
{"material": "amorphous La₄₀Si₃₆Al₂₄ oxide", "family": "silicate, aluminate and oxynitride glasses", "design": {"Al": 24, "Mg": 0, "Sr": 0, "La": 40, "Y": 0, "Sc": 0, "Ta": 0, "Ti": 0, "nitrogen": 0}, "nominal_atomic_percent": {"La": 14.93, "Si": 13.43, "Al": 8.96, "O": 62.69}, "method": "One small cell of this glass, which a learned potential quenched from the melt. r²SCAN in the DFT code relaxed the atoms without spin, in a cell whose volume the potential had set, and HSE06 was run on the result. A gap lies between a cell's highest filled and lowest empty levels at Γ, so tail and defect states count. The formation energy is from the elements' crystals and O₂ and N₂ molecules, with no correction. The quench is many orders of magnitude faster than any real melt's, and the glass has no hydrogen or pores, so a deposited film may be denser or lighter. This composition may crystallise or unmix when it is really melted.", "check_against_measurements": "None of these values has been checked against measurements.", "atoms_in_the_cell": {"Al": 7, "La": 11, "O": 49, "Si": 11}, "shows_crystalline_order": false, "formation_energy_ev_per_atom": -3.306, "r2scan_gap_ev": 4.185, "hse06_gap_ev": 5.476, "relaxation": {"converged": true, "steps": 7, "energy_change_ev": -0.084, "largest_force_left_ev_per_angstrom": 0.044}, "structure_from_the_learned_potential": {"cubic_cell_side_angstrom": 10.375, "positions_angstrom": {"Al": [[7.041, 9.942, 9.95], [9.091, 2.275, 4.407], [5.698, 4.629, 6.336], [6.008, 1.973, 4.674], [7.812, 5.594, 4.169], [4.205, 4.334, 10.329], [9.162, 7.966, 2.76]], "La": [[3.751, 8.335, 9.226], [4.222, 0.704, 2.232], [2.764, 3.27, 5.048], [0.571, 9.682, 4.767], [6.372, 7.082, 1.406], [9.453, 3.73, 1.174], [1.773, 1.491, 8.724], [8.327, 2.116, 7.313], [2.318, 6.549, 2.671], [4.95, 7.518, 4.953], [8.148, 7.02, 7.309]], "O": [[7.743, 7.263, 3.485], [2.458, 2.336, 2.764], [0.363, 7.746, 3.42], [9.168, 5.652, 5.579], [8.906, 1.921, 2.683], [2.048, 9.846, 2.537], [6.562, 0.764, 3.278], [9.351, 4.978, 3.269], [4.312, 5.685, 6.819], [5.109, 2.88, 3.134], [5.057, 3.131, 5.782], [6.588, 0.826, 6.005], [3.013, 8.976, 5.358], [5.652, 8.973, 0.06], [6.365, 8.606, 6.853], [9.426, 0.88, 5.374], [6.968, 4.439, 7.549], [5.694, 3.728, 9.738], [6.686, 4.99, 2.86], [2.402, 3.913, 7.477], [10.335, 7.345, 9.059], [0.259, 9.445, 0.402], [4.661, 7.817, 2.775], [0.046, 3.308, 4.948], [6.959, 6.13, 9.536], [2.21, 1.037, 6.154], [7.574, 2.991, 4.907], [8.336, 3.784, 9.575], [1.81, 9.166, 8.221], [2.845, 10.34, 0.11], [3.242, 2.918, 0.299], [6.673, 0.427, 8.48], [1.999, 6.669, 7.549], [1.448, 5.367, 4.59], [3.534, 5.601, 9.308], [1.444, 4.545, 1.585], [2.338, 7.893, 0.677], [10.093, 1.518, 8.319], [4.549, 5.115, 1.491], [6.591, 5.89, 5.47], [4.39, 10.263, 7.219], [7.534, 0.598, 0.86], [4.324, 0.819, 4.638], [10.236, 8.177, 6.621], [8.341, 8.879, 9.417], [4.177, 5.237, 4.002], [9.059, 7.395, 1.071], [0.777, 2.274, 0.582], [8.844, 9.687, 2.838]], "Si": [[1.991, 3.014, 1.375], [7.935, 0.589, 2.425], [0.927, 7.893, 7.794], [5.139, 4.481, 2.917], [6.054, 10.191, 7.108], [2.994, 5.374, 7.765], [10.291, 4.914, 4.645], [6.957, 4.538, 9.189], [1.803, 9.42, 1.003], [3.477, 0.085, 5.825], [9.622, 8.294, 10.206]]}}, "structure_relaxed_by_dft": {"cubic_cell_side_angstrom": 10.375, "positions_angstrom": {"Al": [[7.045, 9.923, 9.922], [9.079, 2.278, 4.407], [5.693, 4.64, 6.347], [6.004, 1.978, 4.677], [7.811, 5.584, 4.168], [4.235, 4.313, 10.349], [9.151, 7.969, 2.773]], "La": [[3.741, 8.314, 9.181], [4.188, 0.723, 2.233], [2.76, 3.28, 5.049], [0.564, 9.694, 4.75], [6.369, 7.078, 1.398], [9.465, 3.704, 1.167], [1.756, 1.462, 8.709], [8.314, 2.124, 7.318], [2.311, 6.559, 2.676], [4.996, 7.557, 4.916], [8.135, 7.006, 7.322]], "O": [[7.716, 7.27, 3.493], [2.427, 2.322, 2.775], [0.351, 7.737, 3.413], [9.155, 5.633, 5.575], [8.886, 1.915, 2.679], [2.053, 9.817, 2.523], [6.555, 0.761, 3.29], [9.35, 4.993, 3.247], [4.317, 5.694, 6.859], [5.097, 2.9, 3.13], [5.048, 3.145, 5.792], [6.592, 0.818, 5.995], [3.02, 8.984, 5.347], [5.665, 8.924, 10.357], [6.381, 8.62, 6.878], [9.431, 0.885, 5.368], [6.981, 4.43, 7.543], [5.739, 3.746, 9.761], [6.663, 5.014, 2.866], [2.4, 3.906, 7.482], [10.326, 7.331, 9.072], [0.273, 9.43, 0.408], [4.677, 7.858, 2.765], [0.042, 3.316, 4.924], [7.017, 6.14, 9.5], [2.191, 1.034, 6.162], [7.566, 2.998, 4.904], [8.371, 3.801, 9.564], [1.774, 9.163, 8.207], [2.86, 10.32, 0.11], [3.284, 2.901, 0.351], [6.678, 0.451, 8.476], [2.015, 6.668, 7.597], [1.444, 5.384, 4.606], [3.531, 5.564, 9.337], [1.473, 4.552, 1.617], [2.347, 7.871, 0.655], [10.098, 1.541, 8.317], [4.55, 5.134, 1.492], [6.583, 5.897, 5.473], [4.392, 10.268, 7.212], [7.51, 0.531, 0.878], [4.301, 0.84, 4.65], [10.232, 8.114, 6.614], [8.366, 8.893, 9.381], [4.152, 5.248, 3.994], [9.023, 7.437, 1.075], [0.798, 2.303, 0.575], [8.845, 9.693, 2.88]], "Si": [[2.005, 3.028, 1.384], [7.924, 0.58, 2.438], [0.909, 7.87, 7.803], [5.123, 4.496, 2.917], [6.056, 10.206, 7.108], [3.001, 5.356, 7.795], [10.285, 4.92, 4.626], [6.994, 4.548, 9.176], [1.817, 9.394, 0.988], [3.458, 0.089, 5.827], [9.621, 8.302, 10.207]]}}, "run_times": ["a learned potential's quench at 7 K/ps in LAMMPS, 4 melts to a run, 4 runs (402 atoms): 3,388 to 3,438 s each on 4 vCPUs (AMD EPYC).", "a learned potential's quench of 6 small cells in LAMMPS (78 atoms): 215 s on 4 vCPUs (AMD EPYC).", "r²SCAN relaxation, 6 runs (78 to 83 atoms): 33 to 167 s each on 16 vCPUs (AMD EPYC, Intel Xeon).", "r²SCAN single point, 6 runs (78 to 83 atoms): 6 to 22 s each on 16 vCPUs (AMD EPYC, Intel Xeon).", "HSE06 single point, 6 runs (78 to 83 atoms): 22 to 54 s each on 16 vCPUs (AMD EPYC, Intel Xeon)."]}